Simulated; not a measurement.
{"formula": "LuY7O12", "space_group": "I2_12_12_1", "property": "infrared spectrum", "method": {"name": "r²SCAN, from the harmonic vibrations at Γ and the Born charges", "program": "dft", "known_error": "In our tests of r²SCAN on 200 measured infrared and Raman lines of 41 crystals, half of the frequencies were within 1.6% and nine in ten within 7%, soft ones worst, but no intensity was compared with a measurement."}, "notes": ["By symmetry, the optical modes are 27A, seen in Raman spectra alone; and 30B1 + 30B2 + 30B3, seen in both Raman and infrared spectra.", "Only a few kinds of bond are examined in naming a mode's motion, so it may also stretch others.", "The lines are at their harmonic, transverse frequencies. Stability away from Γ wasn't calculated. Intensities are areas, averaged over directions and for a mole of the formula as it's written. A relative one has the largest as 100, and is null where symmetry forbids the line. Brackets give the direction of the field that is absorbed. Only the main shares of the kinetic energy are given.", "The remaining notes are on the crystal's structure and ground state.", "The gap in r²SCAN is typically 20 to 30% too narrow, by our tests."], "caution": "Some of these results are doubtful; see the notes after them.", "structure": {"cell": {"a": 10.577, "b": 10.575, "c": 10.584}, "sites": [["Lu", "4a", 0.033, 0, 0.25], ["Y", "4a", 0.5325, 0, 0.25], ["Y", "4b", 0.25, 0.0313, 0], ["Y", "4b", 0.25, 0.5325, 0], ["Y", "4c", 0, 0.25, 0.4664], ["Y", "4c", 0, 0.25, 0.9685], ["Y", "8d", 0.2485, 0.2502, 0.2491], ["O", "8d", 0.1069, 0.1487, 0.1215], ["O", "8d", 0.1101, 0.3478, 0.6199], ["O", "8d", 0.1181, 0.3929, 0.3466], ["O", "8d", 0.1205, 0.1093, 0.8487], ["O", "8d", 0.1512, 0.1199, 0.3894], ["O", "8d", 0.1518, 0.3796, 0.8912]], "relaxed_in": "r²SCAN", "starting_structure": "a guess, made by putting other elements into another crystal's structure, and relaxing or resizing it with learned potentials"}, "values": {"infrared_active_lines": 90, "strongest_line_cm-1": 365, "its_intensity_km_per_mol": 2113, "total_intensity_km_per_mol": 16542, "highest_polar_longitudinal_frequency_cm-1": 622, "lines": [{"frequency_cm-1": 104, "symmetry": "B1 (∥ c)", "relative_intensity": 0, "raman_active": true, "kinetic_energy": "Lu 66%, Y 28%"}, {"frequency_cm-1": 105, "symmetry": "A", "relative_intensity": null, "raman_active": true, "kinetic_energy": "Y 56%, Lu 38%"}, {"frequency_cm-1": 112, "symmetry": "B2 (∥ b)", "relative_intensity": 0, "raman_active": true, "kinetic_energy": "Lu 62%, Y 32%"}, {"frequency_cm-1": 117, "symmetry": "B3 (∥ a)", "relative_intensity": 0, "raman_active": true, "kinetic_energy": "Y 88%"}, {"frequency_cm-1": 117, "symmetry": "A", "relative_intensity": null, "raman_active": true, "kinetic_energy": "Y 66%, Lu 27%"}, {"frequency_cm-1": 118, "symmetry": "B1 (∥ c)", "relative_intensity": 0, "raman_active": true, "kinetic_energy": "Y 50%, Lu 44%"}, {"frequency_cm-1": 119, "symmetry": "B3 (∥ a)", "relative_intensity": 0, "raman_active": true, "kinetic_energy": "Y 49%, Lu 45%"}, {"frequency_cm-1": 120, "symmetry": "B2 (∥ b)", "relative_intensity": 0, "raman_active": true, "kinetic_energy": "Y 85%"}, {"frequency_cm-1": 125, "symmetry": "B1 (∥ c)", "relative_intensity": 0, "raman_active": true, "kinetic_energy": "Y 79%"}, {"frequency_cm-1": 129, "symmetry": "A", "relative_intensity": null, "raman_active": true, "kinetic_energy": "Y 92%"}, {"frequency_cm-1": 130, "symmetry": "B3 (∥ a)", "relative_intensity": 0, "raman_active": true, "kinetic_energy": "Y 89%"}, {"frequency_cm-1": 131, "symmetry": "B2 (∥ b)", "relative_intensity": 0, "raman_active": true, "kinetic_energy": "Y 71%, Lu 21%"}, {"frequency_cm-1": 142, "symmetry": "B2 (∥ b)", "relative_intensity": 0, "raman_active": true, "kinetic_energy": "Y 52%, Lu 43%"}, {"frequency_cm-1": 149, "symmetry": "A", "relative_intensity": null, "raman_active": true, "kinetic_energy": "Y 78%"}, {"frequency_cm-1": 152, "symmetry": "B2 (∥ b)", "relative_intensity": 0, "raman_active": true, "kinetic_energy": "Y 75%, Lu 20%"}, {"frequency_cm-1": 153, "symmetry": "B1 (∥ c)", "relative_intensity": 0, "raman_active": true, "kinetic_energy": "Y 91%"}, {"frequency_cm-1": 155, "symmetry": "B3 (∥ a)", "relative_intensity": 0, "raman_active": true, "kinetic_energy": "Y 93%"}, {"frequency_cm-1": 159, "symmetry": "B1 (∥ c)", "relative_intensity": 0, "raman_active": true, "kinetic_energy": "Y 83%"}, {"frequency_cm-1": 161, "symmetry": "B2 (∥ b)", "relative_intensity": 0, "raman_active": true, "kinetic_energy": "Y 86%"}, {"frequency_cm-1": 163, "symmetry": "B3 (∥ a)", "relative_intensity": 0, "raman_active": true, "kinetic_energy": "Y 80%"}, {"frequency_cm-1": 170, "symmetry": "B3 (∥ a)", "relative_intensity": 0, "raman_active": true, "kinetic_energy": "Y 92%"}, {"frequency_cm-1": 177, "symmetry": "B2 (∥ b)", "relative_intensity": 0, "raman_active": true, "kinetic_energy": "Y 94%"}, {"frequency_cm-1": 177, "symmetry": "B1 (∥ c)", "relative_intensity": 0, "raman_active": true, "kinetic_energy": "Y 95%"}, {"frequency_cm-1": 180, "symmetry": "B1 (∥ c)", "relative_intensity": 0, "raman_active": true, "kinetic_energy": "Y 92%"}, {"frequency_cm-1": 180, "symmetry": "A", "relative_intensity": null, "raman_active": true, "kinetic_energy": "Y 78%"}, {"frequency_cm-1": 182, "symmetry": "B3 (∥ a)", "relative_intensity": 0, "raman_active": true, "kinetic_energy": "Y 92%"}, {"frequency_cm-1": 187, "symmetry": "B2 (∥ b)", "relative_intensity": 0, "raman_active": true, "kinetic_energy": "Y 92%"}, {"frequency_cm-1": 189, "symmetry": "B1 (∥ c)", "relative_intensity": 0, "raman_active": true, "kinetic_energy": "Y 86%"}, {"frequency_cm-1": 193, "symmetry": "B3 (∥ a)", "relative_intensity": 0, "raman_active": true, "kinetic_energy": "Y 91%"}, {"frequency_cm-1": 195, "symmetry": "A", "relative_intensity": null, "raman_active": true, "kinetic_energy": "Y 90%"}, {"frequency_cm-1": 211, "symmetry": "B1 (∥ c)", "relative_intensity": 0, "raman_active": true, "kinetic_energy": "Y 70%, Lu 19%"}, {"frequency_cm-1": 223, "symmetry": "B3 (∥ a)", "relative_intensity": 0, "raman_active": true, "kinetic_energy": "Y 82%"}, {"frequency_cm-1": 224, "symmetry": "A", "relative_intensity": null, "raman_active": true, "kinetic_energy": "Y 86%"}, {"frequency_cm-1": 227, "symmetry": "B1 (∥ c)", "relative_intensity": 1, "raman_active": true, "kinetic_energy": "Y 79%"}, {"frequency_cm-1": 229, "symmetry": "B2 (∥ b)", "relative_intensity": 0, "raman_active": true, "kinetic_energy": "Y 82%"}, {"frequency_cm-1": 234, "symmetry": "A", "relative_intensity": null, "raman_active": true, "kinetic_energy": "Y 88%"}, {"frequency_cm-1": 235, "symmetry": "B2 (∥ b)", "relative_intensity": 0, "raman_active": true, "kinetic_energy": "Y 88%"}, {"frequency_cm-1": 236, "symmetry": "B3 (∥ a)", "relative_intensity": 5, "raman_active": true, "kinetic_energy": "Y 81%, O 19%"}, {"frequency_cm-1": 236, "symmetry": "B1 (∥ c)", "relative_intensity": 1, "raman_active": true, "kinetic_energy": "Y 85%"}, {"frequency_cm-1": 240, "symmetry": "A", "relative_intensity": null, "raman_active": true, "kinetic_energy": "Y 89%"}, {"frequency_cm-1": 241, "symmetry": "B2 (∥ b)", "relative_intensity": 2, "raman_active": true, "kinetic_energy": "Y 82%, O 18%"}, {"frequency_cm-1": 241, "symmetry": "B3 (∥ a)", "relative_intensity": 0, "raman_active": true, "kinetic_energy": "Y 88%"}, {"frequency_cm-1": 283, "symmetry": "B2 (∥ b)", "relative_intensity": 42, "raman_active": true, "kinetic_energy": "O 48%, Y 47%"}, {"frequency_cm-1": 284, "symmetry": "B1 (∥ c)", "relative_intensity": 64, "raman_active": true, "kinetic_energy": "O 61%, Y 36%"}, {"frequency_cm-1": 291, "symmetry": "B3 (∥ a)", "relative_intensity": 29, "raman_active": true, "kinetic_energy": "Y 70%, O 27%"}, {"frequency_cm-1": 293, "symmetry": "B2 (∥ b)", "relative_intensity": 52, "raman_active": true, "kinetic_energy": "Y 55%, O 44%"}, {"frequency_cm-1": 293, "symmetry": "B1 (∥ c)", "relative_intensity": 22, "raman_active": true, "kinetic_energy": "Y 70%, O 29%"}, {"frequency_cm-1": 295, "symmetry": "B3 (∥ a)", "relative_intensity": 58, "raman_active": true, "kinetic_energy": "O 56%, Y 44%", "motion": "stretches Y–O"}, {"frequency_cm-1": 309, "symmetry": "A", "relative_intensity": null, "raman_active": true, "kinetic_energy": "O 93%", "motion": "stretches Y–O"}, {"frequency_cm-1": 309, "symmetry": "B3 (∥ a)", "relative_intensity": 2, "raman_active": true, "kinetic_energy": "O 90%"}, {"frequency_cm-1": 313, "symmetry": "B2 (∥ b)", "relative_intensity": 0, "raman_active": true, "kinetic_energy": "O 90%", "motion": "stretches Y–O"}, {"frequency_cm-1": 315, "symmetry": "B1 (∥ c)", "relative_intensity": 3, "raman_active": true, "kinetic_energy": "O 92%", "motion": "stretches Y–O"}, {"frequency_cm-1": 315, "symmetry": "B3 (∥ a)", "relative_intensity": 19, "raman_active": true, "kinetic_energy": "O 83%, Y 17%", "motion": "stretches Y–O"}, {"frequency_cm-1": 316, "symmetry": "B1 (∥ c)", "relative_intensity": 1, "raman_active": true, "kinetic_energy": "O 92%"}, {"frequency_cm-1": 319, "symmetry": "B2 (∥ b)", "relative_intensity": 6, "raman_active": true, "kinetic_energy": "O 83%, Y 16%", "motion": "stretches Y–O"}, {"frequency_cm-1": 319, "symmetry": "B1 (∥ c)", "relative_intensity": 24, "raman_active": true, "kinetic_energy": "O 83%, Y 17%", "motion": "stretches Y–O"}, {"frequency_cm-1": 320, "symmetry": "B2 (∥ b)", "relative_intensity": 0, "raman_active": true, "kinetic_energy": "O 95%", "motion": "stretches Y–O"}, {"frequency_cm-1": 324, "symmetry": "A", "relative_intensity": null, "raman_active": true, "kinetic_energy": "O 98%"}, {"frequency_cm-1": 324, "symmetry": "B1 (∥ c)", "relative_intensity": 29, "raman_active": true, "kinetic_energy": "O 92%", "motion": "stretches Y–O"}, {"frequency_cm-1": 324, "symmetry": "B3 (∥ a)", "relative_intensity": 1, "raman_active": true, "kinetic_energy": "O 94%", "motion": "stretches Y–O"}, {"frequency_cm-1": 328, "symmetry": "B2 (∥ b)", "relative_intensity": 47, "raman_active": true, "kinetic_energy": "O 88%", "motion": "stretches Y–O"}, {"frequency_cm-1": 330, "symmetry": "A", "relative_intensity": null, "raman_active": true, "kinetic_energy": "O 97%", "motion": "stretches Y–O"}, {"frequency_cm-1": 330, "symmetry": "B3 (∥ a)", "relative_intensity": 38, "raman_active": true, "kinetic_energy": "O 90%", "motion": "stretches Y–O"}, {"frequency_cm-1": 347, "symmetry": "B3 (∥ a)", "relative_intensity": 3, "raman_active": true, "kinetic_energy": "O 95%", "motion": "stretches Y–O"}, {"frequency_cm-1": 347, "symmetry": "B1 (∥ c)", "relative_intensity": 0, "raman_active": true, "kinetic_energy": "O 95%"}, {"frequency_cm-1": 348, "symmetry": "B2 (∥ b)", "relative_intensity": 0, "raman_active": true, "kinetic_energy": "O 97%", "motion": "stretches Y–O"}, {"frequency_cm-1": 349, "symmetry": "B1 (∥ c)", "relative_intensity": 0, "raman_active": true, "kinetic_energy": "O 96%"}, {"frequency_cm-1": 349, "symmetry": "B2 (∥ b)", "relative_intensity": 0, "raman_active": true, "kinetic_energy": "O 96%", "motion": "stretches Y–O"}, {"frequency_cm-1": 350, "symmetry": "B3 (∥ a)", "relative_intensity": 0, "raman_active": true, "kinetic_energy": "O 96%", "motion": "stretches Y–O"}, {"frequency_cm-1": 353, "symmetry": "A", "relative_intensity": null, "raman_active": true, "kinetic_energy": "O 96%", "motion": "stretches Y–O"}, {"frequency_cm-1": 356, "symmetry": "A", "relative_intensity": null, "raman_active": true, "kinetic_energy": "O 95%", "motion": "stretches Y–O"}, {"frequency_cm-1": 359, "symmetry": "A", "relative_intensity": null, "raman_active": true, "kinetic_energy": "O 94%", "motion": "stretches Y–O"}, {"frequency_cm-1": 361, "symmetry": "B3 (∥ a)", "relative_intensity": 89, "raman_active": true, "kinetic_energy": "O 89%", "motion": "stretches Y–O"}, {"frequency_cm-1": 362, "symmetry": "B2 (∥ b)", "relative_intensity": 93, "raman_active": true, "kinetic_energy": "O 89%", "motion": "stretches Y–O"}, {"frequency_cm-1": 365, "symmetry": "B1 (∥ c)", "relative_intensity": 100, "raman_active": true, "kinetic_energy": "O 88%", "motion": "stretches Y–O"}, {"frequency_cm-1": 376, "symmetry": "B1 (∥ c)", "relative_intensity": 0, "raman_active": true, "kinetic_energy": "O 92%", "motion": "stretches Y–O"}, {"frequency_cm-1": 377, "symmetry": "B2 (∥ b)", "relative_intensity": 0, "raman_active": true, "kinetic_energy": "O 94%", "motion": "stretches Y–O"}, {"frequency_cm-1": 378, "symmetry": "A", "relative_intensity": null, "raman_active": true, "kinetic_energy": "O 94%", "motion": "stretches Y–O"}, {"frequency_cm-1": 380, "symmetry": "B3 (∥ a)", "relative_intensity": 0, "raman_active": true, "kinetic_energy": "O 92%", "motion": "stretches Y–O"}, {"frequency_cm-1": 382, "symmetry": "A", "relative_intensity": null, "raman_active": true, "kinetic_energy": "O 93%", "motion": "stretches Y–O"}, {"frequency_cm-1": 390, "symmetry": "A", "relative_intensity": null, "raman_active": true, "kinetic_energy": "O 92%", "motion": "stretches Y–O"}, {"frequency_cm-1": 396, "symmetry": "A", "relative_intensity": null, "raman_active": true, "kinetic_energy": "O 92%", "motion": "stretches Y–O"}, {"frequency_cm-1": 396, "symmetry": "B2 (∥ b)", "relative_intensity": 0, "raman_active": true, "kinetic_energy": "O 94%", "motion": "stretches Y–O"}, {"frequency_cm-1": 397, "symmetry": "B1 (∥ c)", "relative_intensity": 0, "raman_active": true, "kinetic_energy": "O 95%", "motion": "stretches Y–O"}, {"frequency_cm-1": 397, "symmetry": "B3 (∥ a)", "relative_intensity": 0, "raman_active": true, "kinetic_energy": "O 95%", "motion": "stretches Y–O"}, {"frequency_cm-1": 409, "symmetry": "B2 (∥ b)", "relative_intensity": 3, "raman_active": true, "kinetic_energy": "O 98%"}, {"frequency_cm-1": 410, "symmetry": "B1 (∥ c)", "relative_intensity": 2, "raman_active": true, "kinetic_energy": "O 98%", "motion": "stretches Y–O"}, {"frequency_cm-1": 412, "symmetry": "B3 (∥ a)", "relative_intensity": 2, "raman_active": true, "kinetic_energy": "O 98%", "motion": "stretches Y–O"}, {"frequency_cm-1": 424, "symmetry": "A", "relative_intensity": null, "raman_active": true, "kinetic_energy": "O 96%", "motion": "stretches Y–O"}, {"frequency_cm-1": 434, "symmetry": "B3 (∥ a)", "relative_intensity": 0, "raman_active": true, "kinetic_energy": "O 96%", "motion": "stretches Y–O"}, {"frequency_cm-1": 435, "symmetry": "B2 (∥ b)", "relative_intensity": 0, "raman_active": true, "kinetic_energy": "O 96%", "motion": "stretches Y–O"}, {"frequency_cm-1": 436, "symmetry": "B1 (∥ c)", "relative_intensity": 0, "raman_active": true, "kinetic_energy": "O 96%", "motion": "stretches Y–O"}, {"frequency_cm-1": 440, "symmetry": "A", "relative_intensity": null, "raman_active": true, "kinetic_energy": "O 95%", "motion": "stretches Y–O"}, {"frequency_cm-1": 453, "symmetry": "B2 (∥ b)", "relative_intensity": 3, "raman_active": true, "kinetic_energy": "O 98%", "motion": "stretches Y–O"}, {"frequency_cm-1": 454, "symmetry": "B1 (∥ c)", "relative_intensity": 1, "raman_active": true, "kinetic_energy": "O 98%", "motion": "stretches Y–O"}, {"frequency_cm-1": 459, "symmetry": "B3 (∥ a)", "relative_intensity": 3, "raman_active": true, "kinetic_energy": "O 98%", "motion": "stretches Y–O"}, {"frequency_cm-1": 465, "symmetry": "B1 (∥ c)", "relative_intensity": 0, "raman_active": true, "kinetic_energy": "O 99%", "motion": "stretches Y–O"}, {"frequency_cm-1": 466, "symmetry": "B2 (∥ b)", "relative_intensity": 0, "raman_active": true, "kinetic_energy": "O 99%", "motion": "stretches Y–O"}, {"frequency_cm-1": 466, "symmetry": "B3 (∥ a)", "relative_intensity": 0, "raman_active": true, "kinetic_energy": "O 99%", "motion": "stretches Y–O"}, {"frequency_cm-1": 482, "symmetry": "B3 (∥ a)", "relative_intensity": 0, "raman_active": true, "kinetic_energy": "O 99%", "motion": "stretches Y–O"}, {"frequency_cm-1": 483, "symmetry": "B2 (∥ b)", "relative_intensity": 0, "raman_active": true, "kinetic_energy": "O 99%", "motion": "stretches Y–O"}, {"frequency_cm-1": 485, "symmetry": "B1 (∥ c)", "relative_intensity": 0, "raman_active": true, "kinetic_energy": "O 99%", "motion": "stretches Y–O"}, {"frequency_cm-1": 513, "symmetry": "A", "relative_intensity": null, "raman_active": true, "kinetic_energy": "O 95%", "motion": "stretches Y–O"}, {"frequency_cm-1": 528, "symmetry": "B2 (∥ b)", "relative_intensity": 0, "raman_active": true, "kinetic_energy": "O 95%", "motion": "stretches Y–O"}, {"frequency_cm-1": 531, "symmetry": "B1 (∥ c)", "relative_intensity": 0, "raman_active": true, "kinetic_energy": "O 95%", "motion": "stretches Y–O"}, {"frequency_cm-1": 533, "symmetry": "B3 (∥ a)", "relative_intensity": 0, "raman_active": true, "kinetic_energy": "O 95%", "motion": "stretches Y–O"}, {"frequency_cm-1": 556, "symmetry": "B1 (∥ c)", "relative_intensity": 9, "raman_active": true, "kinetic_energy": "O 95%", "motion": "stretches Y–O"}, {"frequency_cm-1": 559, "symmetry": "B3 (∥ a)", "relative_intensity": 8, "raman_active": true, "kinetic_energy": "O 94%", "motion": "stretches Y–O"}, {"frequency_cm-1": 560, "symmetry": "B2 (∥ b)", "relative_intensity": 10, "raman_active": true, "kinetic_energy": "O 94%", "motion": "stretches Y–O"}, {"frequency_cm-1": 565, "symmetry": "A", "relative_intensity": null, "raman_active": true, "kinetic_energy": "O 100%", "motion": "stretches Y–O"}, {"frequency_cm-1": 571, "symmetry": "A", "relative_intensity": null, "raman_active": true, "kinetic_energy": "O 100%", "motion": "stretches Y–O"}, {"frequency_cm-1": 573, "symmetry": "A", "relative_intensity": null, "raman_active": true, "kinetic_energy": "O 100%", "motion": "stretches Y–O"}, {"frequency_cm-1": 586, "symmetry": "A", "relative_intensity": null, "raman_active": true, "kinetic_energy": "O 95%", "motion": "stretches Y–O"}, {"frequency_cm-1": 588, "symmetry": "A", "relative_intensity": null, "raman_active": true, "kinetic_energy": "O 95%", "motion": "stretches Y–O"}, {"frequency_cm-1": 593, "symmetry": "B1 (∥ c)", "relative_intensity": 0, "raman_active": true, "kinetic_energy": "O 96%", "motion": "stretches Y–O"}, {"frequency_cm-1": 593, "symmetry": "B3 (∥ a)", "relative_intensity": 0, "raman_active": true, "kinetic_energy": "O 96%", "motion": "stretches Y–O"}, {"frequency_cm-1": 596, "symmetry": "B2 (∥ b)", "relative_intensity": 0, "raman_active": true, "kinetic_energy": "O 96%", "motion": "stretches Y–O"}]}, "ground_state": {"method": "r²SCAN", "program": "dft", "energy_above_hull_meV_per_atom": 1, "magnetic_order": "none"}, "notes_on_the_results": {"notes": ["The second strongest line, at 362 cm⁻¹, is 93% as strong as the strongest, so a small error could make them change places.", "The Born charges, as means over directions and each element's atoms, are 3.51 for Lu, 3.67 for Y and −2.43 for O. A line's dipole needn't follow from the mean Born charges, since their principal values run from 2.90 to 4.24 for Y."]}, "run_times": {"this_property": ["r²SCAN DFPT Γ-point phonons, permittivity and Born charges with their ground state (40 atoms, 3×3×3 k-mesh, further k-points of its own for the field's response): 5.7 min on 16 vCPUs (AMD EPYC)."]}}